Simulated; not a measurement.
{"material": "Imma Zn₂SnO₄(010) [spinel (110)] on F-43m CdS(110)", "family": "junctions of semiconductors and insulators", "design": {"substrate": "CdS F-43m", "film": "Zn2SnO4", "fit": 1}, "method": "One abrupt interface between two stoichiometric slabs in vacuum, at 0 K, with the film strained to the substrate. Indices are on the axes of each space group's standard setting. Each crystal was relaxed beforehand in r²SCAN+rVV10 in VASP. The learned potential PET-MAD ranked its faces and endings, and with D3 chose the arrangement, and but for magnetic metals and some other magnets set the film's thinning and inner displacements and each slab's far face, which DFT holds as they are. r²SCAN+rVV10 in our DFT code (PAW, 480 eV, dipole correction) relaxed up to 6 Å on each side of the interface, and the same atoms of each slab alone, for up to three pairs of endings. The values are those of the pair with the highest work of separation less the cost of its two cuts, which is the potential's less what the bare slabs gain in DFT. Band edges are those of the unstrained bulk crystals in HSE06, plus any spin–orbit shift from r²SCAN in VASP, lined up by the atoms' potentials in each slab's middle, and followed to the interface along any field there.", "check_against_measurements": {"summary": "The valence offsets were compared with published measurements on 103 pairs, whatever face was measured, and the conduction offsets on 40, many of them derived from measured gaps. They were 0.91 and 0.93 eV off (root mean square). Half of the valence offsets were within 0.38 eV, but 19 missed by over 1 eV, and the worst by 3.9 eV. Sorted afterwards, those with a face that is said to be made neutral by a partly filled plane, or with a warning of a field, did no better than predicting no change, and those with a gap of over 6 eV were about 1.2 eV off. The work and the dipole are unchecked. About a fifth of the library was added after this comparison: most of its magnets, ordered alloys and semimetals, every crystal of over 24 atoms, and those with Pr, Nd or a noble gas.", "properties": {"valence offset": {"bar": "missed, with a mean error in a change of 0.92 eV, against a bar of 0.35 and 1.76 for predicting no change", "least_change_taken_as_resolved": "0.95 eV"}, "conduction offset": {"bar": "missed, with a mean error in a change of 0.70 eV, against a bar of 0.35 and 1.42 for predicting no change", "least_change_taken_as_resolved": "0.95 eV"}}}, "known_limit": "Our DFT code often warns that a k-mesh, which is shifted off Γ, lacks the crystal's symmetry. For 107 bulk crystals with that warning, the HSE06 gaps were within 0.1 eV of VASP's. Its effect on the slabs is untested.", "warnings": ["Zn₂SnO₄ is a small ordered cell, which stands for a crystal whose mixed atoms are usually disordered. Its gap and band edges may differ from a random one's by a few tenths of an eV.", "Nothing tests how far the two crystals would react in time, or whether this interface could be grown. Other faces, endings or oxygen contents can give very different values."], "substrate": {"formula": "CdS", "space_group": "F-43m", "lattice_lengths_A": [5.862, 5.862, 5.862], "face": "(110)", "cells_in_the_ending": 1, "outer_planes_before_relaxing": "CdS, CdS at 2.1 Å", "on_the_relaxed_bare_face": "each element's outermost atom lies at a depth of 0.0 Å for S and 0.7 Å for Cd", "hse06_gap_eV": 2.11, "r2scan_rvv10_gap_without_spin_orbit_coupling_eV": 1.5, "spin_orbit_coupling_included": true, "bare_ionisation_energy_eV": 6.69, "bare_electron_affinity_eV": 4.58}, "film": {"formula": "Zn2SnO4", "space_group": "Imma", "lattice_lengths_A": [5.984, 6.236, 8.66], "face": "(010)", "cells_in_the_ending": 1, "outer_planes_before_relaxing": "Sn₂O₄, Zn₄O₄ at 1.7 Å", "on_the_relaxed_bare_face": "each element's outermost atom lies at a depth of 0.0 Å for O, 0.2 Å for Sn and 1.5 Å for Zn", "note": "The lattice lengths are the unstrained crystal's, and the bare levels the strained film's.", "hse06_gap_eV": 2.82, "r2scan_rvv10_gap_without_spin_orbit_coupling_eV": 1.53, "spin_orbit_coupling_included": true, "bare_ionisation_energy_eV": 7.05, "bare_electron_affinity_eV": 4.24}, "fit": "1 cell of Zn₂SnO₄(010) on 2 of CdS(110), with [100] along [001], in 48.6 Å² and 156 atoms; the film is strained by −2.1% and −4.3% in the plane and +2.8% along its normal", "values": {"valence_offset_eV": -0.56, "conduction_offset_eV": 0.15, "work_of_separation_J_per_m2": 1.36, "shortest_distance_across_A": 2.2, "interface_dipole_eV": -0.2, "alignment": "between types I and II, as the two conduction edges are nearly level"}, "standard_errors": {}, "definitions": {"valence_offset_eV": "The film's valence edge less the substrate's.", "conduction_offset_eV": "The film's conduction edge less the substrate's.", "work_of_separation_J_per_m2": "The energy to part the interface into two relaxed slabs, with the film still strained.", "shortest_distance_across_A": "The shortest distance between an atom of the substrate and one of the film.", "interface_dipole_eV": "How far joining raises the film's levels against the substrate's, from where a common vacuum level puts them."}, "search": ["the learned potential PET-MAD, with D3's dispersion, relaxed 32 placings of 2 pairs of endings, and has a work of separation of 1.36 J/m² for this one", "CdS ends, before relaxing and in one cell of its face, in CdS, CdS at 2.1 Å", "Zn₂SnO₄ ends, before relaxing and in one cell of its face, in Sn₂O₄, Zn₄O₄ at 1.7 Å", "Zn₂SnO₄'s indices are on its ordered cell's axes, and its (010) is the (110) face of its parent spinel"], "other_endings": ["in the same DFT with Zn₂SnO₄ ending in Zn₄O₄, Sn₂O₄ at 1.6 Å, which ranks 0.38 J/m² behind: valence offset −0.41 eV, conduction offset +0.30 eV, dipole −0.03 eV and work of separation 0.98 J/m², with a bare ionisation energy of 7.08 eV for Zn₂SnO₄ and O–Cd nearest across (its joined cell's furthest atom, of Zn, moved 0.71 Å)"], "bonding": "shortest distance across 2.20 Å (O–Cd, the film's atom first); contacts within 1.17 times their covalent radii and 0.7 Å of both atoms' shortest: O–Cd 6.2 per nm² at 2.20–2.31 Å, Sn–S 4.1 per nm² at 2.42–2.50 Å", "structure": {"cell_A": [[0.0, 5.862, 0.0], [-8.29, 0.0, 0.0], [0.0, 0.0, 60.48]], "symbols": "Cd S Cd S Cd S Cd S Cd S Cd S Cd S Cd S Cd S Cd S Cd S Cd S Cd S Cd S Cd S Cd S Cd S Cd S Cd S Cd S Cd S Cd S Zn Zn Zn Zn O O O O O O Sn Sn O O Zn Zn Zn Zn O O O O O O Sn Sn O O Zn Zn Zn Zn O O O O O O Sn Sn O O Zn Zn Zn Zn O O O O O O Sn Sn O O Zn Zn Zn Zn O O O O O O Sn Sn O O Zn Zn Zn Zn O O O O O O Sn Sn O O Zn Zn Zn Zn O O O O O O Sn Sn O O Zn Zn Zn Zn O O O O O O Sn Sn O O", "substrate_atoms": 44, "positions_from_the_learned_potential_A": [[-4.14, 0.44, 7.52], [-2.06, 1.59, 6.87], [-2.07, 2.96, 8.96], [-4.14, 4.42, 9.13], [-4.14, 0.05, 11.2], [-2.07, 1.51, 11.1], [-2.07, 2.93, 13.21], [-4.15, 4.4, 13.21], [-4.15, 0.0, 15.28], [-2.07, 1.47, 15.28], [-2.07, 2.93, 17.35], [-4.15, 4.4, 17.35], [-4.15, 0.0, 19.43], [-2.07, 1.47, 19.43], [-2.07, 2.93, 21.5], [-4.15, 4.4, 21.5], [-4.2, 5.82, 23.61], [-2.08, 1.36, 23.46], [-2.1, 2.97, 25.34], [-4.11, 4.41, 25.71], [-3.83, 5.62, 28.02], [-2.03, 1.56, 27.45], [-8.28, 0.44, 7.52], [-6.21, 1.59, 6.87], [-6.21, 2.96, 8.96], [-8.28, 4.42, 9.13], [-8.29, 0.05, 11.2], [-6.21, 1.51, 11.1], [-6.22, 2.93, 13.21], [0.0, 4.4, 13.21], [0.0, 0.0, 15.28], [-6.22, 1.47, 15.28], [-6.22, 2.93, 17.35], [0.0, 4.4, 17.35], [0.0, 0.0, 19.43], [-6.22, 1.47, 19.43], [-6.22, 2.93, 21.5], [0.0, 4.4, 21.5], [-8.24, 5.84, 23.59], [-6.21, 1.49, 23.59], [-6.2, 3.0, 25.65], [-0.02, 4.36, 25.64], [-0.15, 5.78, 27.81], [-6.15, 1.03, 27.33], [-8.12, 2.69, 53.44], [-8.11, 5.62, 53.44], [-2.66, 1.22, 53.18], [-5.28, 4.15, 53.18], [-6.22, 2.6, 53.61], [-1.72, 2.77, 53.61], [-6.22, 5.7, 53.61], [-1.72, 5.54, 53.61], [-8.17, 4.15, 52.04], [-8.06, 1.22, 52.04], [-1.91, 4.16, 52.12], [-6.03, 1.22, 52.12], [-3.91, 4.16, 51.91], [-4.03, 1.22, 51.91], [-3.97, 5.62, 50.39], [-3.97, 2.69, 50.39], [-7.18, 4.15, 50.38], [-0.75, 1.23, 50.38], [-1.92, 5.5, 50.44], [-6.02, 5.74, 50.44], [-1.92, 2.81, 50.44], [-6.02, 2.57, 50.45], [-4.03, 1.23, 48.93], [-3.91, 4.15, 48.93], [-6.04, 1.22, 48.84], [-1.9, 4.16, 48.84], [-8.05, 1.23, 48.72], [-8.18, 4.16, 48.72], [-8.11, 2.69, 47.24], [-8.11, 5.62, 47.24], [-3.09, 1.23, 47.24], [-4.85, 4.15, 47.24], [-6.04, 2.58, 47.24], [-1.9, 2.8, 47.24], [-6.04, 5.73, 47.24], [-1.9, 5.51, 47.24], [-8.18, 4.16, 45.75], [-8.05, 1.23, 45.75], [-1.9, 4.16, 45.64], [-6.04, 1.22, 45.63], [-3.9, 4.16, 45.52], [-4.03, 1.22, 45.52], [-3.97, 5.62, 44.03], [-3.97, 2.69, 44.03], [-7.23, 4.16, 44.03], [-0.71, 1.22, 44.03], [-1.89, 5.51, 44.03], [-6.05, 5.73, 44.03], [-1.89, 2.8, 44.03], [-6.05, 2.58, 44.03], [-4.03, 1.22, 42.55], [-3.9, 4.16, 42.55], [-6.04, 1.22, 42.43], [-1.9, 4.16, 42.43], [-8.05, 1.23, 42.31], [-8.18, 4.16, 42.31], [-8.11, 2.69, 40.83], [-8.11, 5.62, 40.83], [-3.09, 1.23, 40.83], [-4.85, 4.15, 40.83], [-6.04, 2.58, 40.83], [-1.9, 2.8, 40.83], [-6.04, 5.73, 40.83], [-1.9, 5.51, 40.83], [-8.18, 4.16, 39.34], [-8.05, 1.23, 39.34], [-1.9, 4.16, 39.22], [-6.04, 1.22, 39.22], [-3.9, 4.16, 39.11], [-4.03, 1.22, 39.11], [-3.97, 5.62, 37.62], [-3.97, 2.69, 37.62], [-7.23, 4.16, 37.62], [-0.71, 1.22, 37.62], [-1.89, 5.51, 37.62], [-6.05, 5.73, 37.62], [-1.89, 2.8, 37.62], [-6.05, 2.58, 37.62], [-4.03, 1.22, 36.13], [-3.9, 4.16, 36.14], [-6.04, 1.22, 36.02], [-1.9, 4.16, 36.02], [-8.05, 1.23, 35.9], [-8.18, 4.16, 35.9], [-8.1, 2.72, 34.45], [-8.1, 5.6, 34.43], [-3.09, 1.21, 34.42], [-4.83, 4.17, 34.39], [-6.01, 2.6, 34.44], [-1.92, 2.8, 34.42], [-6.01, 5.74, 34.41], [-1.92, 5.49, 34.42], [-8.2, 4.14, 32.94], [-7.99, 1.25, 33.06], [-1.93, 4.11, 32.8], [-6.0, 1.27, 32.83], [-3.96, 4.18, 32.61], [-4.03, 1.28, 32.69], [-3.8, 5.73, 31.22], [-3.99, 2.82, 31.06], [-7.38, 4.26, 31.18], [-0.76, 1.03, 31.53], [-1.88, 5.43, 31.32], [-6.23, 5.83, 31.18], [-1.93, 2.62, 31.32], [-6.08, 2.74, 31.21], [-4.25, 1.16, 29.81], [-3.32, 3.98, 29.4], [-6.28, 1.4, 29.71], [-1.52, 3.05, 29.38], [-0.02, 1.46, 29.74], [-8.23, 4.24, 29.37]], "relaxed_positions_A": [[-4.14, 0.44, 7.52], [-2.06, 1.59, 6.87], [-2.07, 2.96, 8.96], [-4.14, 4.42, 9.13], [-4.14, 0.05, 11.2], [-2.07, 1.51, 11.1], [-2.07, 2.93, 13.21], [-4.15, 4.4, 13.21], [-4.15, 0.0, 15.28], [-2.07, 1.47, 15.28], [-2.07, 2.93, 17.35], [-4.15, 4.4, 17.35], [-4.15, 0.0, 19.43], [-2.07, 1.47, 19.43], [-2.07, 2.93, 21.5], [-4.15, 4.4, 21.5], [-4.2, 5.83, 23.61], [-2.08, 1.36, 23.46], [-2.1, 2.97, 25.35], [-4.11, 4.41, 25.71], [-3.82, 5.63, 28.02], [-2.03, 1.55, 27.46], [-8.28, 0.44, 7.52], [-6.21, 1.59, 6.87], [-6.21, 2.96, 8.96], [-8.28, 4.42, 9.13], [-8.29, 0.05, 11.2], [-6.21, 1.51, 11.1], [-6.22, 2.93, 13.21], [0.0, 4.4, 13.21], [0.0, 0.0, 15.28], [-6.22, 1.47, 15.28], [-6.22, 2.93, 17.35], [0.0, 4.4, 17.35], [0.0, 0.0, 19.43], [-6.22, 1.47, 19.43], [-6.22, 2.93, 21.5], [0.0, 4.4, 21.5], [-8.23, 5.84, 23.6], [-6.21, 1.5, 23.59], [-6.2, 3.0, 25.66], [-0.02, 4.36, 25.64], [-0.15, 5.78, 27.81], [-6.15, 1.03, 27.34], [-8.12, 2.69, 53.44], [-8.12, 5.62, 53.44], [-2.66, 1.23, 53.19], [-5.29, 4.15, 53.19], [-6.23, 2.6, 53.62], [-1.72, 2.78, 53.62], [-6.22, 5.7, 53.62], [-1.72, 5.54, 53.62], [-8.18, 4.16, 52.05], [-8.06, 1.22, 52.05], [-1.91, 4.16, 52.12], [-6.04, 1.22, 52.12], [-3.91, 4.16, 51.91], [-4.04, 1.22, 51.91], [-3.97, 5.62, 50.4], [-3.97, 2.69, 50.4], [-7.19, 4.16, 50.38], [-0.76, 1.23, 50.38], [-1.92, 5.5, 50.45], [-6.03, 5.74, 50.45], [-1.92, 2.81, 50.45], [-6.03, 2.57, 50.45], [-4.04, 1.23, 48.94], [-3.91, 4.16, 48.94], [-6.05, 1.23, 48.85], [-1.9, 4.16, 48.85], [-8.05, 1.23, 48.73], [-8.18, 4.16, 48.73], [-8.12, 2.69, 47.24], [-8.12, 5.62, 47.24], [-3.09, 1.23, 47.24], [-4.86, 4.15, 47.24], [-6.04, 2.58, 47.24], [-1.91, 2.8, 47.24], [-6.04, 5.74, 47.24], [-1.91, 5.51, 47.24], [-8.18, 4.16, 45.76], [-8.05, 1.23, 45.76], [-1.9, 4.16, 45.64], [-6.05, 1.23, 45.64], [-3.91, 4.16, 45.52], [-4.04, 1.23, 45.53], [-3.97, 5.62, 44.04], [-3.97, 2.69, 44.04], [-7.24, 4.16, 44.04], [-0.71, 1.22, 44.04], [-1.89, 5.51, 44.04], [-6.05, 5.73, 44.04], [-1.9, 2.8, 44.04], [-6.05, 2.58, 44.04], [-4.04, 1.23, 42.55], [-3.91, 4.16, 42.55], [-6.05, 1.23, 42.44], [-1.9, 4.16, 42.44], [-8.05, 1.23, 42.32], [-8.18, 4.16, 42.32], [-8.12, 2.69, 40.83], [-8.12, 5.62, 40.83], [-3.09, 1.23, 40.83], [-4.86, 4.15, 40.83], [-6.04, 2.58, 40.83], [-1.91, 2.8, 40.83], [-6.04, 5.74, 40.83], [-1.91, 5.51, 40.83], [-8.18, 4.16, 39.35], [-8.05, 1.23, 39.35], [-1.9, 4.16, 39.23], [-6.05, 1.23, 39.23], [-3.91, 4.16, 39.11], [-4.04, 1.23, 39.12], [-3.97, 5.62, 37.63], [-3.97, 2.69, 37.63], [-7.24, 4.16, 37.63], [-0.71, 1.22, 37.63], [-1.89, 5.51, 37.63], [-6.05, 5.73, 37.63], [-1.9, 2.8, 37.63], [-6.05, 2.58, 37.63], [-4.04, 1.23, 36.14], [-3.91, 4.16, 36.14], [-6.05, 1.23, 36.03], [-1.9, 4.16, 36.03], [-8.05, 1.23, 35.91], [-8.18, 4.16, 35.91], [-8.11, 2.72, 34.46], [-8.11, 5.6, 34.44], [-3.08, 1.21, 34.43], [-4.84, 4.17, 34.4], [-6.01, 2.6, 34.44], [-1.93, 2.8, 34.42], [-6.01, 5.75, 34.42], [-1.92, 5.49, 34.42], [-8.2, 4.14, 32.95], [-7.99, 1.25, 33.06], [-1.93, 4.11, 32.8], [-6.0, 1.27, 32.84], [-3.96, 4.18, 32.61], [-4.03, 1.28, 32.7], [-3.81, 5.73, 31.23], [-3.99, 2.82, 31.07], [-7.38, 4.26, 31.2], [-0.77, 1.02, 31.53], [-1.88, 5.42, 31.31], [-6.22, 5.83, 31.19], [-1.93, 2.62, 31.32], [-6.08, 2.74, 31.22], [-4.26, 1.16, 29.81], [-3.32, 3.97, 29.38], [-6.28, 1.39, 29.72], [-1.51, 3.05, 29.39], [-0.02, 1.47, 29.75], [-8.21, 4.24, 29.36]], "largest_force_eV_per_A": 0.076}, "run_times": ["structure search with the learned potential PET-MAD and D3 (156 atoms): 492 s on 16 vCPUs (Intel Xeon).", "r²SCAN+rVV10 potentials and edges of a bulk crystal in our DFT code, 2 runs (2 to 14 atoms): 10 to 13 s each on 16 vCPUs (AMD EPYC, Intel Xeon).", "HSE06 band edges of a bulk crystal in our DFT code, 2 runs (2 to 14 atoms): 7 to 15 s each on 16 vCPUs (AMD EPYC, Intel Xeon).", "r²SCAN+rVV10 relaxation of a slab in our DFT code, 5 runs (44 to 156 atoms): 41 to 424 s each on 16 vCPUs (AMD EPYC, Intel Xeon).", "r²SCAN+rVV10 single point of a slab in our DFT code, 5 runs (44 to 156 atoms): 21 to 377 s each on 16 vCPUs (AMD EPYC, Intel Xeon)."]}